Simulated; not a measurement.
{"property": "local vibrational modes of a defect", "host": "silicon", "formula": "Si", "defect": "N on a site of Si paired with an interstitial F", "symbol": "N_Si–F_i", "charge": "0", "space_group_of_the_host": "Fd-3m", "series": ["Local modes of an interstitial F paired with another defect, in silicon", "Local modes of N_Si–F_i in silicon, by charge", "Local modes of N_Si–F_i(0) across hosts"], "method": "Every value is calculated by DFT, and not measured, in the plane-wave PAW program VASP 6.6.1, and is in the meta-GGA r²SCAN unless it's under another method's name. The cell has 216 sites, on the lattice of r²SCAN in our DFT code, with one mean-value k-point, a cutoff of 500 eV and the PAW files F_GW_new, N_GW_new and Si. Each run began with a rough one in PBEsol. The form and spin that it starts from were the lowest at this charge in HSE06, in a search of many sites, shapes and spins in our DFT code, on an earlier build, in which this charge is stable for some Fermi levels. That leaves out states whose carrier spreads into the host's bands. Such a search misses a lower form in about 4% of cases. r²SCAN relaxed that start, and moved each light atom (F#2 and N#1) by ±0.02 Å along three axes. The other force constants began as the perfect supercell's in r²SCAN, with guessed springs for new bonds. Those that a local mode needs were then calculated, by further moves along it, until at least 95% of it lay along calculated moves. That analysis is by our own code. To compare methods, r²SCAN, the screened hybrid HSE06 and the GGAs PBEsol and RPBE were each set to relax the defect in a cell of 64 sites with one k-point, and to move it there along the highest of those modes, up to three (only the highest of a degenerate set), allowing for a small change in their shape. All keep that one lattice. Each method's own would change its values. There is no dispersion term, spin–orbit coupling, temperature or zero-point expansion of the lattice.", "lab_check": "For modes of heavier atoms, r²SCAN passed a check against 45 measured lines in semiconductors, with none in an oxide. It found no mode for one. Its harmonic values of the rest were 2.0% off on average and 9% at worst, and its changes between defects in one host were 8% off, with the right sign in 269 of the 270 that were over 3%. HSE06 was about 2% off, and PBEsol and RPBE 3 to 4% too low. Over both H and heavier atoms, 45 isotope shifts were 4.6% off. Most of the measured lines were read in abstracts, reviews and tables, and no mode in a gap of the host's bands was among them.", "known_error": "In four defects in silicon, a 2×2×2 k-mesh changed the local modes in this cell by at most 1.3%. But it changed the two of H beside Pt by 6% and 25%, and H beside Ag didn't converge on it, so a defect with a deep level and a soft bond can be much further off. Harder PAW files at 950 eV changed 115 defects' modes by 0.5% on average and 7% at most. Moving every atom changed three defects' by at most 0.2%. A mode near a band's edge can count as local in one cell and not in another, and one can be missed if it's weakly localised, above all in a gap, or if it lies mostly on a displaced neighbour. Under 1,000 cm⁻¹ HSE06's values, which come from its forces, are now and then rough. ", "definitions": "A local mode here lies outside the perfect crystal's phonon bands (over 1% above their top, or in a gap and 2.5% clear of them), and has at least 30% of its kinetic energy on the light atoms and their neighbours. The defect's other atoms may have modes of their own, which are given apart, and only where they were calculated and lie over 2% above the bands. The point group is that of the atoms within about 3 Å of the defect, to 0.05 Å. Modes that it makes degenerate are given as one, at their mean, since the cell's shape and its k-points can split them, and can lower the point group too. Wavenumbers are harmonic unless they're called anharmonic, and are for each element's commonest isotope. Whether a mode shows in infrared absorption or Raman scattering isn't calculated. A light atom's force constants and own wavenumbers are with every other atom held, along its three principal axes, and aren't lines of a spectrum. Its quartiles are those of the wavenumbers among which its kinetic energy along that axis is shared once all atoms move. Inside the host's bands these are rough, since they rest mostly on the perfect crystal's force constants, and are no sharp lines. A small v is a vacancy.", "structure_in_r²SCAN": {"shape": "One N lies between the sites, with 3 Si at 1.82 to 1.84 Å and 1 F at 2.33 Å. One F lies between the sites, with 1 Si at 1.62 Å. A 4-fold site of Si is empty, 1.03 Å from the N and 1.31 Å from the F. Those two atoms are 2.33 Å apart.", "point_group": "C1, but within 0.15 Å of Cs", "atoms_Å": {"N#1": "0.000 0.000 0.000", "F#2": "1.270 -1.166 -1.562", "Si#3": "2.244 -2.214 -2.313", "Si#4": "-0.707 -1.532 0.694", "Si#5": "1.534 0.708 0.692", "Si#6": "-0.701 0.705 -1.544"}, "largest_force_left_eV/Å": 0.007}, "electrons_in_r²SCAN": {"net_spin_μB": 0, "least_gap_within_one_spin_at_the_k_point_eV": 1.04, "energies_of_other_net_spins_above_it_unrelaxed_with_64_sites_and_one_k_point_eV": {"2 μB": 1.11}}, "top_of_the_host's_phonon_bands_in_r²SCAN": "519 cm⁻¹, from the force constants of a perfect cell of 216 sites.", "local_modes": [{"r²SCAN_wavenumber_cm⁻¹": 850, "degeneracy": 1, "lies": "64% above the host's phonon bands", "motion": "It mainly stretches Si#3–F#2.", "shares_of_its_kinetic_energy": {"F#2": 0.64, "Si#3": 0.33, "N#1": 0.02}, "moves_for_a_longest_of_1": {"N#1": "0.11 -0.08 -0.17", "F#2": "-0.60 0.63 0.50", "Si#3": "0.36 -0.39 -0.27"}, "changes_of_bonds_with_those_moves": {"F#2–Si#3": 1.59}, "direction_of_F#2's_move": "5° from a ⟨111⟩ direction", "isotopes_in_r²SCAN": [{"change": "¹⁵N in place of ¹⁴N at N#1", "wavenumber_cm⁻¹": 849, "shift_cm⁻¹": -0.6}, {"change": "³⁰Si in place of ²⁸Si at Si#3", "wavenumber_cm⁻¹": 840, "shift_cm⁻¹": -9.4}], "by_method_with_64_sites_and_one_k_point_cm⁻¹": {"r²SCAN": 853, "HSE06": 845, "PBEsol": 791, "RPBE": 797}, "methods'_range_as_%_of_their_mean": 7.5}, {"r²SCAN_wavenumber_cm⁻¹": 689, "degeneracy": 1, "lies": "33% above the host's phonon bands", "shares_of_its_kinetic_energy": {"N#1": 0.79, "Si#4": 0.1, "Si#5": 0.09}, "moves_for_a_longest_of_1": {"N#1": "0.70 0.72 -0.04", "Si#4": "-0.12 -0.21 0.07", "Si#5": "-0.20 -0.12 -0.06", "Si#6": "-0.05 -0.06 0.01"}, "changes_of_bonds_with_those_moves": {"N#1–Si#4": 1.14, "N#1–Si#5": -1.08}, "direction_of_N#1's_move": "2° from a ⟨110⟩ direction", "isotopes_in_r²SCAN": [{"change": "¹⁵N in place of ¹⁴N at N#1", "wavenumber_cm⁻¹": 671, "shift_cm⁻¹": -18.2}], "by_method_with_64_sites_and_one_k_point_cm⁻¹": {"r²SCAN": 678, "HSE06": 699, "PBEsol": 680, "RPBE": 659}, "methods'_range_as_%_of_their_mean": 5.9}, {"r²SCAN_wavenumber_cm⁻¹": 672, "degeneracy": 1, "lies": "29% above the host's phonon bands", "shares_of_its_kinetic_energy": {"N#1": 0.78, "Si#6": 0.11, "Si#5": 0.05, "Si#4": 0.04}, "moves_for_a_longest_of_1": {"N#1": "0.41 -0.35 0.84", "Si#4": "0.00 0.12 -0.11", "Si#5": "-0.14 -0.01 -0.11", "Si#6": "-0.11 0.10 -0.22"}, "changes_of_bonds_with_those_moves": {"N#1–Si#4": -0.6, "N#1–Si#5": -0.69, "N#1–Si#6": 1.27}, "direction_of_N#1's_move": "22° from a ⟨111⟩ direction", "isotopes_in_r²SCAN": [{"change": "¹⁵N in place of ¹⁴N at N#1", "wavenumber_cm⁻¹": 654, "shift_cm⁻¹": -17.6}, {"change": "³⁰Si in place of ²⁸Si at Si#6", "wavenumber_cm⁻¹": 670, "shift_cm⁻¹": -2.5}], "by_method_with_64_sites_and_one_k_point_cm⁻¹": {"r²SCAN": 665, "HSE06": 677, "PBEsol": 662, "RPBE": 645}, "methods'_range_as_%_of_their_mean": 4.9}], "light_atoms_in_r²SCAN": [{"atom": "F#2", "neighbours_Å": {"Si#3": 1.615}, "principal_axes": [{"axis": "-0.60 0.62 0.51", "force_constant_eV/Å²": 34.0, "own_wavenumber_cm⁻¹": 697, "quartiles_cm⁻¹": [240, 850, 850]}, {"axis": "-0.16 -0.71 0.68", "force_constant_eV/Å²": 0.95, "own_wavenumber_cm⁻¹": 117, "quartiles_cm⁻¹": [30, 30, 120]}, {"axis": "0.79 0.33 0.52", "force_constant_eV/Å²": 0.77, "own_wavenumber_cm⁻¹": 105, "quartiles_cm⁻¹": [0, 0, 110]}]}, {"atom": "N#1", "neighbours_Å": {"Si#4": 1.824, "Si#5": 1.826, "Si#6": 1.836}, "principal_axes": [{"axis": "0.70 0.72 -0.06", "force_constant_eV/Å²": 20.0, "own_wavenumber_cm⁻¹": 623, "quartiles_cm⁻¹": [690, 690, 690]}, {"axis": "-0.41 0.32 -0.86", "force_constant_eV/Å²": 19.0, "own_wavenumber_cm⁻¹": 608, "quartiles_cm⁻¹": [670, 670, 670]}, {"axis": "0.59 -0.62 -0.51", "force_constant_eV/Å²": 9.6, "own_wavenumber_cm⁻¹": 432, "quartiles_cm⁻¹": [410, 460, 460]}]}], "bonds_by_method_with_64_sites_and_one_k_point_Å": {"F#2–Si#3": {"r²SCAN": 1.616, "HSE06": 1.616, "PBEsol": 1.639, "RPBE": 1.641}, "mean from N#1 to Si#4, Si#5 and Si#6": {"r²SCAN": 1.834, "HSE06": 1.828, "PBEsol": 1.834, "RPBE": 1.845}}, "host_crystal": {"primitive_cell_Å": ["0.0000 2.7221 -2.7221", "-2.7221 -2.7221 0.0000", "0.0000 2.7221 2.7221"], "supercell_matrices": {"216 sites": [[-3, -6, -3], [-3, 0, 3], [-3, 0, -3]], "64 sites": [[-2, -4, -2], [-2, 0, 2], [-2, 0, -2]]}}, "run_times": ["r²SCAN relaxation, force constants and local modes, in VASP, in the main cell (217 atoms): 9,605 s on 32 vCPUs (Intel Xeon).", "r²SCAN relaxation and displacements, in VASP, in the small cell (65 atoms): 855 s on 16 vCPUs (AMD EPYC).", "HSE06 relaxation and displacements, in VASP, in the small cell (65 atoms): 1,640 s on 16 vCPUs (AMD EPYC).", "PBEsol relaxation and displacements, in VASP, in the small cell (65 atoms): 279 s on 16 vCPUs (AMD EPYC).", "RPBE relaxation and displacements, in VASP, in the small cell (65 atoms): 311 s on 16 vCPUs (AMD EPYC).", "r²SCAN single point at another spin, in VASP, in the small cell (65 atoms): 73 s on 16 vCPUs (Intel Xeon)."]}